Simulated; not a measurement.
{"material": "P2₁/c HfO₂(11-1) on P-4m2 CdZnTe₂(100) [zincblende (110)]", "family": "junctions of semiconductors and insulators", "design": {"substrate": "CdZnTe2", "film": "HfO2", "fit": 1}, "method": "One abrupt interface between two stoichiometric slabs in vacuum, at 0 K, with the film strained to the substrate. Indices are on the axes of each space group's standard setting. Each crystal was relaxed beforehand in r²SCAN+rVV10 in VASP. The learned potential PET-MAD ranked its faces and endings, and with D3 chose the arrangement, and but for magnetic metals and some other magnets set the film's thinning and inner displacements and each slab's far face, which DFT holds as they are. r²SCAN+rVV10 in our DFT code (PAW, 480 eV, dipole correction) relaxed up to 6 Å on each side of the interface, and the same atoms of each slab alone, for up to three pairs of endings. The values are those of the pair with the highest work of separation less the cost of its two cuts, which is the potential's less what the bare slabs gain in DFT. Band edges are those of the unstrained bulk crystals in HSE06, plus any spin–orbit shift from r²SCAN in VASP, lined up by the atoms' potentials in each slab's middle, and followed to the interface along any field there.", "check_against_measurements": {"summary": "The valence offsets were compared with published measurements on 103 pairs, whatever face was measured, and the conduction offsets on 40, many of them derived from measured gaps. They were 0.91 and 0.93 eV off (root mean square). Half of the valence offsets were within 0.38 eV, but 19 missed by over 1 eV, and the worst by 3.9 eV. Sorted afterwards, those with a face that is said to be made neutral by a partly filled plane, or with a warning of a field, did no better than predicting no change, and those with a gap of over 6 eV were about 1.2 eV off. The work and the dipole are unchecked. About a fifth of the library was added after this comparison: most of its magnets, ordered alloys and semimetals, every crystal of over 24 atoms, and those with Pr, Nd or a noble gas.", "properties": {"valence offset": {"bar": "missed, with a mean error in a change of 0.92 eV, against a bar of 0.35 and 1.76 for predicting no change", "least_change_taken_as_resolved": "0.95 eV"}, "conduction offset": {"bar": "missed, with a mean error in a change of 0.70 eV, against a bar of 0.35 and 1.42 for predicting no change", "least_change_taken_as_resolved": "0.95 eV"}}}, "warnings": ["Under this face, CdZnTe₂'s ordered cell has planes with unlike shares of Cd and Zn, where a random alloy's are alike. So its bare levels and the values belong to this ordering and ending, and needn't be the alloy's.", "CdZnTe₂ is a small ordered cell, which stands for a crystal whose mixed atoms are usually disordered. Its gap and band edges may differ from a random one's by a few tenths of an eV.", "Nothing tests how far the two crystals would react in time, or whether this interface could be grown. Other faces, endings or oxygen contents can give very different values."], "substrate": {"formula": "CdZnTe2", "space_group": "P-4m2", "lattice_lengths_A": [4.431, 4.431, 6.381], "face": "(100)", "cells_in_the_ending": 1, "outer_planes_before_relaxing": "ZnTe, CdTe at 2.2 Å", "on_the_relaxed_bare_face": "each element's outermost atom lies at a depth of 0.0 Å for Te, 0.8 Å for Zn and 2.3 Å for Cd", "hse06_gap_eV": 1.53, "r2scan_rvv10_gap_without_spin_orbit_coupling_eV": 1.36, "spin_orbit_coupling_included": true, "bare_ionisation_energy_eV": 5.42, "bare_electron_affinity_eV": 3.89}, "film": {"formula": "HfO2", "space_group": "P2_1/c", "lattice_lengths_A": [5.093, 5.17, 5.267], "face": "(11-1)", "cells_in_the_ending": 1, "outer_planes_before_relaxing": "O, O₂ at 0.5 Å, Hf₂O at 1.0 Å, Hf₂O at 1.4 Å", "on_the_relaxed_bare_face": "each element's outermost atom lies at a depth of 0.0 Å for O and 0.9 Å for Hf", "note": "The lattice lengths are the unstrained crystal's, and the bare levels the strained film's.", "hse06_gap_eV": 5.67, "r2scan_rvv10_gap_without_spin_orbit_coupling_eV": 4.57, "spin_orbit_coupling_included": true, "bare_ionisation_energy_eV": 8.02, "bare_electron_affinity_eV": 2.35}, "fit": "2 cells of HfO₂(11-1) on 3 of CdZnTe₂(100), with [101] along [001], in 84.8 Å² and 204 atoms; the film is strained by +2.3% and −4.9% in the plane and +1.4% along its normal", "values": {"valence_offset_eV": -2.55, "conduction_offset_eV": 1.58, "work_of_separation_J_per_m2": 0.41, "shortest_distance_across_A": 1.95, "interface_dipole_eV": 0.04, "alignment": "straddling (type I), with the lower conduction edge in CdZnTe₂ and the higher valence edge in CdZnTe₂"}, "standard_errors": {}, "definitions": {"valence_offset_eV": "The film's valence edge less the substrate's.", "conduction_offset_eV": "The film's conduction edge less the substrate's.", "work_of_separation_J_per_m2": "The energy to part the interface into two relaxed slabs, with the film still strained.", "shortest_distance_across_A": "The shortest distance between an atom of the substrate and one of the film.", "interface_dipole_eV": "How far joining raises the film's levels against the substrate's, from where a common vacuum level puts them."}, "search": ["the learned potential PET-MAD, with D3's dispersion, relaxed 32 placings of 2 pairs of endings, and has a work of separation of 0.42 J/m² for this one", "CdZnTe₂ ends, before relaxing and in one cell of its face, in ZnTe, CdTe at 2.2 Å", "HfO₂ ends, before relaxing and in one cell of its face, in O, O₂ at 0.5 Å, Hf₂O at 1.0 Å, Hf₂O at 1.4 Å", "CdZnTe₂'s indices are on its ordered cell's axes, and its (100) is the (110) face of its parent zincblende"], "other_endings": ["in the same DFT with CdZnTe₂ ending in CdTe, ZnTe at 2.2 Å, which ranks 0.02 J/m² behind: valence offset −3.03 eV, conduction offset +1.11 eV, dipole −0.33 eV and work of separation 0.39 J/m², with a bare ionisation energy of 5.32 eV for CdZnTe₂ and O–Cd nearest across (its joined cell's furthest atom, of Cd, moved 0.88 Å)"], "bonding": "shortest distance across 1.95 Å (O–Zn, the film's atom first); contacts within 1.17 times their covalent radii and 0.7 Å of both atoms' shortest: O–Zn 1.2 per nm² at 1.95 Å, Hf–Te 3.5 per nm² at 3.12–3.63 Å", "structure": {"cell_A": [[0.0, 6.381, 0.0], [-13.292, 0.0, 0.0], [0.0, 0.0, 53.76]], "symbols": "Cd Te Zn Te Cd Te Zn Te Cd Te Zn Te Cd Te Zn Te Cd Te Zn Te Cd Te Zn Te Cd Te Zn Te Cd Te Zn Te Cd Te Zn Te Cd Te Zn Te Cd Te Zn Te Cd Te Zn Te Cd Te Zn Te Cd Te Zn Te Cd Te Zn Te O O O Hf O Hf Hf O Hf O O O O O O Hf O Hf Hf O Hf O O O O O O Hf O Hf Hf O Hf O O O O O O Hf O Hf Hf O Hf O O O O O O Hf O Hf Hf O Hf O O O O O O Hf O Hf Hf O Hf O O O O O O Hf O Hf Hf O Hf O O O O O O Hf O Hf Hf O Hf O O O O O O Hf O Hf Hf O Hf O O O O O O Hf O Hf Hf O Hf O O O O O O Hf O Hf Hf O Hf O O O O O O Hf O Hf Hf O Hf O O O", "substrate_atoms": 60, "positions_from_the_learned_potential_A": [[-8.86, 5.92, 7.24], [-6.65, 4.46, 6.52], [-6.65, 3.23, 8.83], [-8.86, 1.75, 8.89], [-8.86, 0.0, 11.09], [-6.65, 4.65, 11.09], [-6.65, 3.19, 13.31], [-8.86, 1.73, 13.31], [-8.86, 0.0, 15.52], [-6.65, 4.65, 15.52], [-6.65, 3.19, 17.74], [-8.86, 1.73, 17.74], [-8.86, 0.0, 19.95], [-6.65, 4.65, 19.95], [-6.63, 3.12, 22.09], [-8.89, 1.72, 22.17], [-9.05, 6.38, 24.41], [-6.71, 4.81, 24.12], [-6.75, 2.88, 25.77], [-8.68, 1.52, 26.71], [-4.43, 5.92, 7.24], [-2.22, 4.46, 6.52], [-2.22, 3.23, 8.83], [-4.43, 1.75, 8.89], [-4.43, 0.0, 11.09], [-2.22, 4.65, 11.09], [-2.22, 3.19, 13.31], [-4.43, 1.73, 13.31], [-4.43, 0.0, 15.52], [-2.22, 4.65, 15.52], [-2.22, 3.19, 17.74], [-4.43, 1.73, 17.74], [-4.43, 0.0, 19.95], [-2.22, 4.65, 19.95], [-2.22, 3.14, 22.11], [-4.42, 1.67, 22.2], [-4.41, 6.35, 24.54], [-2.13, 4.75, 24.2], [-2.1, 2.84, 25.9], [-4.45, 1.97, 26.47], [-0.0, 5.92, 7.24], [-11.08, 4.46, 6.52], [-11.08, 3.23, 8.83], [-0.0, 1.75, 8.89], [0.0, 0.0, 11.09], [-11.08, 4.65, 11.09], [-11.08, 3.19, 13.31], [0.0, 1.73, 13.31], [0.0, 0.0, 15.52], [-11.08, 4.65, 15.52], [-11.08, 3.19, 17.74], [0.0, 1.73, 17.74], [0.0, 0.0, 19.95], [-11.08, 4.65, 19.95], [-11.09, 3.23, 22.23], [-13.26, 1.7, 22.2], [-13.13, 0.0, 24.47], [-11.08, 4.47, 24.61], [-11.04, 2.75, 26.82], [-0.11, 1.49, 26.82], [-5.4, 3.99, 47.24], [-6.3, 0.42, 46.8], [-3.05, 2.26, 46.69], [-5.35, 2.27, 46.35], [-7.53, 2.52, 46.39], [-1.63, 3.78, 46.05], [-2.38, 0.55, 45.74], [-3.27, 5.06, 45.96], [-5.36, 5.27, 45.73], [-7.52, 5.11, 45.26], [-4.39, 0.74, 45.04], [-5.32, 3.37, 44.7], [-1.31, 4.08, 44.08], [-2.12, 0.31, 43.67], [-5.63, 5.52, 43.43], [-1.18, 2.18, 43.15], [-3.27, 2.44, 43.05], [-4.19, 0.57, 42.88], [-4.88, 3.66, 42.69], [-5.79, 1.78, 42.49], [-1.2, 5.26, 42.39], [-3.41, 5.07, 42.13], [-6.93, 3.94, 41.88], [-1.15, 3.38, 41.51], [-3.74, 0.81, 40.85], [-4.6, 3.44, 40.48], [-1.46, 5.49, 40.24], [-3.67, 5.29, 39.96], [-5.74, 5.57, 39.86], [-6.62, 3.7, 39.67], [-7.35, 0.4, 39.5], [-1.59, 1.72, 39.32], [-3.66, 2.0, 39.21], [-5.87, 1.8, 38.94], [-2.73, 3.86, 38.7], [-3.59, 0.11, 38.33], [-6.19, 3.92, 37.67], [-7.05, 0.17, 37.29], [-3.91, 2.22, 37.05], [-6.12, 2.02, 36.78], [-1.54, 5.49, 36.68], [-2.43, 3.62, 36.49], [-3.16, 0.32, 36.32], [-4.04, 4.83, 36.14], [-6.11, 5.11, 36.03], [-1.68, 1.72, 35.76], [-5.18, 0.59, 35.52], [-6.04, 3.22, 35.14], [-1.99, 3.84, 34.49], [-2.86, 0.11, 34.12], [-6.39, 5.34, 33.86], [-1.94, 1.96, 33.61], [-4.0, 2.25, 33.5], [-4.9, 0.38, 33.3], [-5.6, 3.46, 33.12], [-6.53, 1.59, 32.97], [-1.96, 5.05, 32.86], [-4.14, 4.89, 32.59], [-7.69, 3.72, 32.31], [-1.84, 3.16, 31.94], [-4.49, 0.65, 31.31], [-5.4, 3.3, 30.97], [-2.24, 5.32, 30.75], [-4.42, 5.12, 30.33], [-6.54, 5.36, 30.02], [-7.41, 3.5, 30.25], [-1.51, 3.44, 29.98], [-2.26, 1.52, 29.65], [-4.46, 1.75, 29.61], [-6.69, 1.77, 29.38], [-3.46, 3.61, 29.26], [-4.34, 6.34, 28.81], [-12.04, 0.8, 47.24], [-12.94, 3.61, 46.8], [-9.7, 5.45, 46.69], [-11.99, 5.46, 46.35], [-0.88, 5.71, 46.39], [-8.28, 0.59, 46.05], [-9.03, 3.74, 45.74], [-9.92, 1.87, 45.96], [-12.01, 2.08, 45.73], [-0.88, 1.92, 45.26], [-11.04, 3.94, 45.04], [-11.97, 0.18, 44.7], [-7.95, 0.89, 44.08], [-8.76, 3.5, 43.67], [-12.27, 2.33, 43.43], [-7.82, 5.37, 43.15], [-9.92, 5.63, 43.05], [-10.83, 3.76, 42.88], [-11.53, 0.47, 42.69], [-12.43, 4.97, 42.49], [-7.84, 2.07, 42.39], [-10.05, 1.88, 42.13], [-0.28, 0.75, 41.88], [-7.79, 0.19, 41.51], [-10.39, 4.0, 40.85], [-11.25, 0.25, 40.48], [-8.1, 2.3, 40.24], [-10.32, 2.1, 39.96], [-12.39, 2.38, 39.86], [-13.27, 0.51, 39.67], [-0.71, 3.59, 39.5], [-8.24, 4.91, 39.32], [-10.31, 5.19, 39.21], [-12.52, 5.0, 38.94], [-9.38, 0.67, 38.7], [-10.24, 3.3, 38.33], [-12.83, 0.73, 37.67], [-0.41, 3.36, 37.29], [-10.55, 5.41, 37.05], [-12.76, 5.21, 36.78], [-8.19, 2.3, 36.68], [-9.07, 0.43, 36.49], [-9.8, 3.51, 36.32], [-10.68, 1.64, 36.14], [-12.76, 1.92, 36.03], [-8.32, 4.91, 35.76], [-11.83, 3.78, 35.52], [-12.69, 0.03, 35.14], [-8.64, 0.65, 34.49], [-9.5, 3.3, 34.1], [-13.02, 2.15, 33.87], [-8.58, 5.15, 33.6], [-10.64, 5.45, 33.49], [-11.55, 3.58, 33.32], [-12.26, 0.27, 33.14], [-13.16, 4.78, 32.96], [-8.6, 1.84, 32.84], [-10.81, 1.7, 32.55], [-1.02, 0.54, 32.32], [-8.49, 6.34, 31.89], [-11.09, 3.85, 31.29], [-12.04, 0.08, 30.98], [-8.93, 2.11, 30.7], [-11.09, 1.92, 30.36], [-13.14, 2.19, 30.15], [-0.76, 0.31, 30.22], [-8.16, 0.25, 29.87], [-8.94, 4.71, 29.57], [-11.13, 4.99, 29.68], [-0.05, 4.94, 29.33], [-10.24, 0.43, 29.22], [-11.06, 3.23, 28.7]], "relaxed_positions_A": [[-8.86, 5.92, 7.24], [-6.65, 4.46, 6.52], [-6.65, 3.23, 8.83], [-8.86, 1.75, 8.89], [-8.86, 0.0, 11.09], [-6.65, 4.65, 11.09], [-6.65, 3.19, 13.31], [-8.86, 1.73, 13.31], [-8.86, 0.0, 15.52], [-6.65, 4.65, 15.52], [-6.65, 3.19, 17.74], [-8.86, 1.73, 17.74], [-8.86, 0.0, 19.95], [-6.65, 4.65, 19.95], [-6.63, 3.12, 22.09], [-8.9, 1.73, 22.18], [-9.05, 6.39, 24.42], [-6.72, 4.82, 24.12], [-6.75, 2.92, 25.79], [-8.68, 1.53, 26.74], [-4.43, 5.92, 7.24], [-2.22, 4.46, 6.52], [-2.22, 3.23, 8.83], [-4.43, 1.75, 8.89], [-4.43, 0.0, 11.09], [-2.22, 4.65, 11.09], [-2.22, 3.19, 13.31], [-4.43, 1.73, 13.31], [-4.43, 0.0, 15.52], [-2.22, 4.65, 15.52], [-2.22, 3.19, 17.74], [-4.43, 1.73, 17.74], [-4.43, 0.0, 19.95], [-2.22, 4.65, 19.95], [-2.22, 3.14, 22.11], [-4.42, 1.68, 22.21], [-4.42, 6.37, 24.55], [-2.14, 4.77, 24.21], [-2.12, 2.88, 25.94], [-4.47, 1.98, 26.5], [-0.0, 5.92, 7.24], [-11.08, 4.46, 6.52], [-11.08, 3.23, 8.83], [-0.0, 1.75, 8.89], [0.0, 0.0, 11.09], [-11.08, 4.65, 11.09], [-11.08, 3.19, 13.31], [0.0, 1.73, 13.31], [0.0, 0.0, 15.52], [-11.08, 4.65, 15.52], [-11.08, 3.19, 17.74], [0.0, 1.73, 17.74], [0.0, 0.0, 19.95], [-11.08, 4.65, 19.95], [-11.09, 3.24, 22.23], [-13.26, 1.71, 22.21], [-13.14, 0.02, 24.48], [-11.09, 4.49, 24.63], [-11.05, 2.74, 26.82], [-0.13, 1.5, 26.84], [-5.41, 3.99, 47.23], [-6.31, 0.41, 46.79], [-3.07, 2.26, 46.68], [-5.36, 2.27, 46.34], [-7.54, 2.52, 46.38], [-1.64, 3.78, 46.04], [-2.4, 0.55, 45.73], [-3.28, 5.05, 45.95], [-5.37, 5.27, 45.72], [-7.53, 5.11, 45.25], [-4.41, 0.74, 45.03], [-5.34, 3.37, 44.69], [-1.32, 4.08, 44.07], [-2.13, 0.31, 43.66], [-5.64, 5.52, 43.42], [-1.19, 2.18, 43.14], [-3.28, 2.44, 43.04], [-4.2, 0.57, 42.87], [-4.9, 3.65, 42.68], [-5.8, 1.78, 42.48], [-1.21, 5.26, 42.38], [-3.42, 5.07, 42.12], [-6.94, 3.94, 41.87], [-1.16, 3.38, 41.5], [-3.75, 0.8, 40.84], [-4.61, 3.43, 40.47], [-1.47, 5.49, 40.23], [-3.68, 5.29, 39.95], [-5.75, 5.57, 39.85], [-6.63, 3.7, 39.66], [-7.37, 0.4, 39.49], [-1.6, 1.72, 39.31], [-3.67, 2.0, 39.2], [-5.89, 1.8, 38.93], [-2.74, 3.86, 38.69], [-3.61, 0.11, 38.32], [-6.2, 3.91, 37.66], [-7.06, 0.16, 37.28], [-3.92, 2.22, 37.04], [-6.13, 2.02, 36.77], [-1.56, 5.49, 36.67], [-2.44, 3.62, 36.48], [-3.17, 0.32, 36.31], [-4.05, 4.83, 36.13], [-6.12, 5.11, 36.02], [-1.69, 1.72, 35.75], [-5.19, 0.59, 35.51], [-6.05, 3.22, 35.13], [-2.0, 3.83, 34.48], [-2.86, 0.11, 34.12], [-6.4, 5.34, 33.85], [-1.96, 1.96, 33.6], [-4.01, 2.25, 33.52], [-4.91, 0.38, 33.29], [-5.6, 3.46, 33.11], [-6.53, 1.58, 32.95], [-1.97, 5.05, 32.86], [-4.15, 4.88, 32.6], [-7.69, 3.71, 32.3], [-1.87, 3.15, 31.94], [-4.46, 0.65, 31.32], [-5.4, 3.29, 30.97], [-2.23, 5.31, 30.75], [-4.42, 5.12, 30.33], [-6.53, 5.36, 30.04], [-7.41, 3.5, 30.25], [-1.5, 3.43, 29.98], [-2.26, 1.51, 29.65], [-4.45, 1.75, 29.61], [-6.67, 1.76, 29.4], [-3.46, 3.61, 29.27], [-4.35, 6.33, 28.82], [-12.06, 0.8, 47.23], [-12.95, 3.6, 46.79], [-9.71, 5.45, 46.68], [-12.01, 5.46, 46.34], [-0.89, 5.71, 46.38], [-8.29, 0.59, 46.04], [-9.04, 3.74, 45.73], [-9.93, 1.86, 45.95], [-12.02, 2.08, 45.72], [-0.89, 1.92, 45.25], [-11.05, 3.93, 45.03], [-11.98, 0.18, 44.69], [-7.97, 0.89, 44.07], [-8.77, 3.5, 43.66], [-12.29, 2.33, 43.42], [-7.84, 5.37, 43.14], [-9.93, 5.63, 43.04], [-10.84, 3.76, 42.87], [-11.54, 0.46, 42.68], [-12.45, 4.97, 42.48], [-7.86, 2.07, 42.38], [-10.06, 1.88, 42.12], [-0.3, 0.75, 41.87], [-7.8, 0.19, 41.5], [-10.4, 4.0, 40.84], [-11.26, 0.24, 40.47], [-8.12, 2.3, 40.23], [-10.33, 2.1, 39.95], [-12.4, 2.38, 39.85], [-13.28, 0.51, 39.66], [-0.72, 3.59, 39.49], [-8.25, 4.91, 39.31], [-10.32, 5.19, 39.2], [-12.53, 4.99, 38.93], [-9.39, 0.67, 38.69], [-10.25, 3.3, 38.32], [-12.85, 0.72, 37.66], [-0.42, 3.35, 37.28], [-10.57, 5.41, 37.04], [-12.78, 5.21, 36.77], [-8.2, 2.3, 36.67], [-9.08, 0.43, 36.48], [-9.82, 3.51, 36.31], [-10.7, 1.64, 36.13], [-12.77, 1.92, 36.02], [-8.34, 4.91, 35.75], [-11.84, 3.78, 35.51], [-12.7, 0.02, 35.13], [-8.65, 0.64, 34.48], [-9.51, 3.29, 34.1], [-13.03, 2.15, 33.86], [-8.6, 5.15, 33.58], [-10.66, 5.45, 33.51], [-11.56, 3.57, 33.31], [-12.26, 0.27, 33.12], [-13.16, 4.77, 32.94], [-8.6, 1.84, 32.83], [-10.82, 1.7, 32.55], [-1.03, 0.53, 32.32], [-8.51, 6.33, 31.89], [-11.05, 3.85, 31.3], [-12.04, 0.07, 30.98], [-8.92, 2.1, 30.7], [-11.09, 1.92, 30.35], [-13.14, 2.19, 30.22], [-0.76, 0.3, 30.21], [-8.16, 0.25, 29.86], [-8.93, 4.71, 29.56], [-11.12, 4.98, 29.68], [-0.04, 4.92, 29.34], [-10.24, 0.42, 29.24], [-11.07, 3.21, 28.72]], "largest_force_eV_per_A": 0.047}, "run_times": ["structure search with the learned potential PET-MAD and D3 (204 atoms): 438 s on 16 vCPUs (AMD EPYC).", "r²SCAN+rVV10 potentials and edges of a bulk crystal in our DFT code, 2 runs (4 to 12 atoms): 5 to 13 s each on 16 vCPUs (AMD EPYC).", "HSE06 band edges of a bulk crystal in our DFT code, 2 runs (4 to 12 atoms): 8 to 9 s each on 16 vCPUs (AMD EPYC).", "r²SCAN+rVV10 relaxation of a slab in our DFT code, 5 runs (60 to 204 atoms): 58 to 3,843 s each on 16 vCPUs (AMD EPYC, Intel Xeon).", "r²SCAN+rVV10 single point of a slab in our DFT code, 5 runs (60 to 204 atoms): 65 to 455 s each on 16 vCPUs (AMD EPYC)."]}